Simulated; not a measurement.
{"series": "Thermal ALD from MoCl5 and (CH3)3CNH2", "what_changes": "the film or its face", "about": "These values are gathered from the members' own records, and the series may have further members that aren't given here. A pair of members is compared in the methods that have both. The methods disagree on it if two put it in opposite orders, each by more than any stated margin, and it's otherwise too close to tell if one is within that margin. Signs are counted likewise. A percentage is null where the mean size is within the margin. Agreement between methods doesn't show that they're right.", "quantities": [{"quantity": "the width of the film's window of self-limited growth up to 400 °C, in K (25 for each temperature in it)", "methods_and_checks": ["Our own mean-field simulations of thermal ALD on one face of the film, every 25 °C from 50 to 650 °C, with rate constants from plane-wave DFT: rev-vdW-DF2's structures and vibrations, and each functional's single points. Doses are 10 Pa of the precursor for 2 s and 100 Pa of each co-reactant for 10 s. optB88-vdW is close kin to rev-vdW-DF2, and RPBE has no dispersion, which can give a molecule a false barrier to landing. The model has only the film's own surface and buries free carbon only where a quantity says so, so it can miss the decomposition that ends a real window. It assumes that by-products never return, so that an uphill cycle can run, that a dose of Si or B limits itself, and that just one layer of a compound film can react in a cycle, and mixes freely. It also assumes that H and a co-reactant's own species don't crowd the precursor's, though in DFT's layers they do. Many windows rest on that, so a note gives rev-vdW-DF2's value with shared crowding where it differs. Each cycle has its own list of steps, whose choice can change a carbon-bearing precursor's growth hundreds of times, and decide whether there is any. A full layer can jam, since a step's products need their whole size in it, which can give a false lack of growth. Growth can be very sensitive to those sizes: making one residue 7% smaller cut one cycle's a hundredfold, and giving fragments that differ only in H their own sizes, in place of one, moved some onsets by over 200 K, in several functionals alike. Growth counts as the film's where it's near its composition, the precursor doesn't go on depositing with its residues, and no one foreign solid stays favoured, with over one atom a nm² of its foreign elements on the face, through all the doses (in unlimited growth, the precursor's) of the last cycle, or of most of the last ones where they swing. One usually is after some dose, so a real film may be impure. Growth doesn't count as self-limited where a longer dose of the precursor, or of a co-reactant with Al or Zn, was found to raise the deposit steeply, to several layers. All four functionals put every checked deposition from a halide, a carbonyl or RuO4 too far uphill, by about half of its enthalpy's mean size, so a lack of growth, or etching, may be false even where they agree. This model missed our pass mark against published processes (70% of each outcome right, and temperatures within 50 K, better than guessing their median and 75% in order). So did an earlier version, whose cases guided its changes. It ran at its own doses, on flat faces, and is fitted to no case, but wasn't built blind to any. Growth counted, self-limited or not, at any temperature that the paper tried, unless one foreign solid stayed favoured. The figures are rev-vdW-DF2's. Its new cases are too few for a pass. Of 6 processes that grew the metal, it grew it in 3, but all of those are just old cases with one more dose. In 6 that grew an oxide or a nitride, it grew no metal, but nothing else either. For 7 precursors, its temperatures of decomposition were a mean 219 K from the published ones (42% of the absolute temperature; +162 K with its sign), or 120 K (23%; +40 K) if their carbon can become graphite, against 85 K for guessing their median. Many of the published ones are only upper bounds, and one is disputed. On the old cases, which are no test of the changes, it grew the metal in 19 of the 24 that did (RPBE in 4, and rev-vdW-DF2 in 2 if every adsorbate crowds every other), and wrongly in 3 of the 11 that didn't. It was off by 78 K (16%; +58 K) in 18 lowest reported temperatures of growth, against 47 K for guessing, and by 267 K (50%; +255 K) in 8 of decomposition, or 126 K (24%; +37 K) with graphite, against 86 K. Temperatures outside 50 to 650 °C count as those ends, and without graphite 9 of the 15 precursors didn't decompose below 650 °C. Most of the processes that grew the metal burn the ligands of Ru, Rh or Ir, and none confirms the model's growth from a chloride, or of a silicide or an aluminide. The model also missed our pass mark on published processes for Co, Cu, Ni, Pt, W and four nitrides, with no silicide or aluminide among them. They were listed beforehand, but the model was then changed after runs on closely related cycles, and a few weren't calculated. In rev-vdW-DF2 it grew the metal in 13 of 15 that did (7 if every adsorbate crowds every other, and 4 in RPBE), though two of those were only a Cu precursor's own decomposition. The count stayed at 13 until more of nitrogen's steps were added, which made it 14, but that came after these results had been seen, so the gain is no test. It grew the metal in just 2 of 12 more that had been set aside as poorer tests. It grew a conducting nitride in 2 of 10 that did, and only from 450 °C. Of 28 that gave an oxide, another nitride or nothing, it wrongly grew the conductor in 11 (4 with that crowding), and nothing in 14. With O₂ or O₃ as the only co-reactant, all 12 processes of Co, Cu, Ni and W really gave oxides, but it gave the metal in 7. It was off by a mean 122 K (23% of the absolute temperature; +89 K with its sign) in 11 lowest reported temperatures of growth, most of all on the nitrides, against 79 K for guessing their median. In 11 temperatures of decomposition, many only bounds and none on Cu or Ni, it was off by 264 K (51%; +264 K), or 135 K (26%; +84 K) with graphite, against 66 K. Those figures count as 650 °C the 2 that didn't grow below that, and the 7 that didn't decompose (1 with graphite)."], "members": [{"member": "Mo(110)", "note": "MoCl4 leaves as fast as its vapour pressure in the model allows at 50 °C in optB88-vdW. That rate is an upper bound, and the pressure can be several powers of ten off, so any etching, onset or end of growth there is unsure. Up to 400 °C the film is etched as MoCl4 in only some functionals (400 °C in RPBE), so that may be their error.", "rev-vdW-DF2": 0.0, "r²SCAN+rVV10": 0.0, "optB88-vdW": 0.0, "RPBE": 0.0}, {"member": "β-Mo₂N(001)", "note": "On a nitride the model has only some of the states through which a real cycle may run, and the metal has to lose its halogens and organic ligands before it joins the film. That can decide the outcome, so a lack of growth may be false.", "rev-vdW-DF2": 0.0, "r²SCAN+rVV10": 0.0, "optB88-vdW": 0.0, "RPBE": 0.0}], "agreement": {"margin": 25.0, "all methods but RPBE": {"on_each_member's_sign": {"agree": 0, "disagree": 0, "too_close_to_tell": 2}, "on_each_pair's_order": {"agree": 0, "disagree": 0, "too_close_to_tell": 1}}, "all methods": {"on_each_member's_sign": {"agree": 0, "disagree": 0, "too_close_to_tell": 2}, "on_each_pair's_order": {"agree": 0, "disagree": 0, "too_close_to_tell": 1}}, "r²SCAN+rVV10 against rev-vdW-DF2": {"on_each_member's_sign": {"agree": 0, "disagree": 0, "too_close_to_tell": 2}, "on_each_pair's_order": {"agree": 0, "disagree": 0, "too_close_to_tell": 1}, "mean_difference": 0.0, "mean_absolute_difference_as_percent_of_the_mean_size": null, "mean_absolute_difference_in_changes_between_members_as_percent_of_their_mean_size": null}, "optB88-vdW against rev-vdW-DF2": {"on_each_member's_sign": {"agree": 0, "disagree": 0, "too_close_to_tell": 2}, "on_each_pair's_order": {"agree": 0, "disagree": 0, "too_close_to_tell": 1}, "mean_difference": 0.0, "mean_absolute_difference_as_percent_of_the_mean_size": null, "mean_absolute_difference_in_changes_between_members_as_percent_of_their_mean_size": null}, "RPBE against rev-vdW-DF2": {"on_each_member's_sign": {"agree": 0, "disagree": 0, "too_close_to_tell": 2}, "on_each_pair's_order": {"agree": 0, "disagree": 0, "too_close_to_tell": 1}, "mean_difference": 0.0, "mean_absolute_difference_as_percent_of_the_mean_size": null, "mean_absolute_difference_in_changes_between_members_as_percent_of_their_mean_size": null}}}]}